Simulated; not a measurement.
{"series": "Adsorption of the compounds MMe3 on Si(111), with one H on each top Si atom, beyond DFT", "what_changes": "the central atom M", "about": "These values are gathered from the members' own records, and the series may have further members that aren't given here. A pair of members is compared in the methods that have both. The methods disagree on it if two put it in opposite orders, each by more than any stated margin, and it's otherwise too close to tell if one is within that margin. Signs are counted likewise. A percentage is null where the mean size is within the margin. Agreement between methods doesn't show that they're right.", "quantities": [{"quantity": "adsorption energy, in eV", "methods_and_checks": ["Plane-wave PAW DFT, with one adsorbate in a periodic slab's cell. A learned potential proposed the poses, r²SCAN+rVV10 relaxed the best, and the other functionals took its lowest structure, which they relaxed again on metals and left as it was elsewhere, so another form may be lower in them. Each value is for the lowest structure found in which the adsorbate stays whole, counted from the clean slab and the free adsorbate, and is negative for binding. A member that reacted in every start, or in effect in its lowest structure, is missing. Reactions weren't searched for and no barrier was calculated, so a member with no remark on a lower product may be only metastable too. Members can also differ in their cell, as each one's coverage shows, and unlike surfaces in their slab's thickness and in how fully they're ended. The methods beyond DFT are single points on r²SCAN+rVV10's structures. The RPA takes the whole slab and PBEsol's orbitals, and rSE adds renormalised single excitations. A CCSD(T)-corrected value is RPA+rSE's on the slab, or failing that r²SCAN+rVV10's, plus CCSD(T)'s difference from it on a capped cluster."], "members": [{"member": "AlMe3", "note": "0.9 per nm²; Al partly bonded to the surface's H at 2.08 Å; counted from the monomer, though its vapour can be largely dimers; in r²SCAN+rVV10 its class is unchecked against measurements; in CCSD(T) its class is unchecked against measurements", "CCSD(T)-corrected": -0.38, "RPA+rSE": -0.41, "RPA": -0.3, "r²SCAN+rVV10": -0.4, "rev-vdW-DF2": -0.42, "RPBE-D3": -0.41, "HSE06-D3": -0.55, "ωB97M-V": -0.45}, {"member": "GaMe3", "note": "0.9 per nm²; Ga partly bonded to the surface's H at 2.17 Å; in r²SCAN+rVV10 its class is unchecked against measurements; in CCSD(T) its class is unchecked against measurements", "CCSD(T)-corrected": -0.35, "RPA+rSE": -0.37, "RPA": -0.27, "r²SCAN+rVV10": -0.37, "rev-vdW-DF2": -0.38, "RPBE-D3": -0.36, "HSE06-D3": -0.5, "ωB97M-V": -0.4}, {"member": "InMe3", "note": "0.9 per nm²; In partly bonded to the surface's H at 2.31 Å; in r²SCAN+rVV10 its class is unchecked against measurements; in CCSD(T) its class is unchecked against measurements", "CCSD(T)-corrected": -0.39, "RPA+rSE": -0.4, "RPA": -0.31, "r²SCAN+rVV10": -0.4, "rev-vdW-DF2": -0.4, "RPBE-D3": -0.39, "HSE06-D3": -0.55, "ωB97M-V": -0.44}], "agreement": {"margin": 0.05, "all methods": {"on_each_member's_sign": {"agree": 3, "disagree": 0}, "on_each_pair's_order": {"agree": 0, "disagree": 0, "too_close_to_tell": 3}}, "RPA+rSE against CCSD(T)-corrected": {"on_each_member's_sign": {"agree": 3, "disagree": 0}, "on_each_pair's_order": {"agree": 0, "disagree": 0, "too_close_to_tell": 3}, "mean_difference": -0.02, "mean_absolute_difference_as_percent_of_the_mean_size": 5.4, "mean_absolute_difference_in_changes_between_members_as_percent_of_their_mean_size": null}, "RPA against CCSD(T)-corrected": {"on_each_member's_sign": {"agree": 3, "disagree": 0}, "on_each_pair's_order": {"agree": 0, "disagree": 0, "too_close_to_tell": 3}, "mean_difference": 0.08, "mean_absolute_difference_as_percent_of_the_mean_size": 21.4, "mean_absolute_difference_in_changes_between_members_as_percent_of_their_mean_size": null}, "r²SCAN+rVV10 against CCSD(T)-corrected": {"on_each_member's_sign": {"agree": 3, "disagree": 0}, "on_each_pair's_order": {"agree": 0, "disagree": 0, "too_close_to_tell": 3}, "mean_difference": -0.0167, "mean_absolute_difference_as_percent_of_the_mean_size": 4.5, "mean_absolute_difference_in_changes_between_members_as_percent_of_their_mean_size": null}, "rev-vdW-DF2 against CCSD(T)-corrected": {"on_each_member's_sign": {"agree": 3, "disagree": 0}, "on_each_pair's_order": {"agree": 0, "disagree": 0, "too_close_to_tell": 3}, "mean_difference": -0.0267, "mean_absolute_difference_as_percent_of_the_mean_size": 7.1, "mean_absolute_difference_in_changes_between_members_as_percent_of_their_mean_size": null}, "RPBE-D3 against CCSD(T)-corrected": {"on_each_member's_sign": {"agree": 3, "disagree": 0}, "on_each_pair's_order": {"agree": 0, "disagree": 0, "too_close_to_tell": 3}, "mean_difference": -0.0133, "mean_absolute_difference_as_percent_of_the_mean_size": 3.6, "mean_absolute_difference_in_changes_between_members_as_percent_of_their_mean_size": null}, "HSE06-D3 against CCSD(T)-corrected": {"on_each_member's_sign": {"agree": 3, "disagree": 0}, "on_each_pair's_order": {"agree": 0, "disagree": 0, "too_close_to_tell": 3}, "mean_difference": -0.16, "mean_absolute_difference_as_percent_of_the_mean_size": 42.9, "mean_absolute_difference_in_changes_between_members_as_percent_of_their_mean_size": null}, "ωB97M-V against CCSD(T)-corrected": {"on_each_member's_sign": {"agree": 3, "disagree": 0}, "on_each_pair's_order": {"agree": 0, "disagree": 0, "too_close_to_tell": 3}, "mean_difference": -0.0567, "mean_absolute_difference_as_percent_of_the_mean_size": 15.2, "mean_absolute_difference_in_changes_between_members_as_percent_of_their_mean_size": null}}}]}